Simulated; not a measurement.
{"subject": "Diffusion of N as an interstitial along the coincidence interface of C54 TiSi2(001) with Ru(0001)", "series": ["Interstitials diffusing along the coincidence interface of C54 TiSi2(001) with Ru(0001), in which the moving element changes", "Diffusion of N as an interstitial along interfaces of TiSi2 (C54), in which the liner or cap changes"], "method": "Plane-wave PAW r²SCAN, at a cutoff of 510 eV, with no spin–orbit coupling, zero-point energy, tunnelling or entropy. The periodic cell has 132 sites and one defect, 9.5 Å from its images. Its size is fixed, as are the atoms at its second interface, 14.9 Å away through the TiSi2 and 8.3 Å on the other side. The perfect crystal's cell has 96 sites, and meshes that are about as dense. A learned potential proposed the defect's forms and the hops between them, some of several atoms at once, from 4.5 Å into the TiSi2, where heights are negative, to 1.0 Å beyond the interface. The guest wasn't tried on the sites of the Ru or inside that, where it may lie lower. An optimiser of ours then relaxed on r²SCAN's forces the forms that might be lowest, and the forms and saddles of the lowest routes, aiming at 0.03 eV/Å, on 6 k-points and with a Gaussian smearing of 0.25 eV. Those runs had no spin. Hops in which atoms pass from site to site in a ring round the cell, or that take an antisite about half its width from the rest of the defect, were left out. Each relaxed hop was traced from end to end, in steps that move no atom by more than about 1 Å, so a short one may have no points but its ends and its top. No frequencies were calculated. Each energy is a single point on 31 k-points, with a search for lower electronic states, extrapolated from a smearing of 0.15 eV. There the program solves a few k-points and interpolates to the rest, and the search's trials take a coarser mesh. The other methods are such single points on r²SCAN's deciding structures, on 31 k-points, scaled to their own volume of TiSi2: PBEsol (480 eV, lengths × 0.996) and RPBE (480 eV, lengths × 1.0114). Lengths, charges and moments are r²SCAN's. A route is a chain of hops that carries N on without end, at least partly along the named direction, and its migration barrier is its highest point over that defect's lowest form. Each migration barrier counts from the lowest state in its own cell, so where the interface binds the mover it can have a higher one than the crystal and still carry more.", "known_errors": "In random cases without a gap, a second search, twice as hard and on another potential, changed the easiest direction's value by 0.03 eV on average (2% of the mean value), and by over 0.1 eV in 4 of 32, and the other direction's by 0.02 eV on average (1% of the mean value), and by over 0.1 eV in 3 of 32. In tests, mostly of metals' grain boundaries, a new search in a cell of about twice the area changed the easiest direction's value by 0.15 eV on average (8% of the mean value), and by over 0.1 eV in 7 of 12, and the other direction's by 0.13 eV on average (6% of the mean value), and by over 0.1 eV in 3 of 11. One ordered boundary or interface at 0 K isn't a real one, which is more disordered and has many routes.", "lab_check": "This sort missed its lab check, of activation energies along wires' interfaces. Differences between liners or caps were off by 0.39 eV, or 128% of their measured size. Real liners and caps are often amorphous, and ours are crystals.", "clean_interface": {"method": "r²SCAN", "surface_cells_of_wire_and_partner": [1, 3], "angle_between_their_shortest_lattice_vectors_deg": 29.9, "wire_strain_percent": 0, "partner_principal_strains_percent": [2.0, 1.4], "wire_thickness_A": 14.9, "partner_thickness_A": 8.4, "wire_atoms_in_a_full_layer": 12, "wire_atoms_added_at_the_interface": 0, "wires_outer_layers": [{"atoms": 12, "spacing_from_the_partners_first_layer_A": 1.99}], "pairs_across_the_interface": {"Si-Ru": {"shortest_A": 2.45, "within_3.08_A": {"pairs_per_nm2": 30.5, "mean_A": 2.51}}, "Ti-Ru": {"shortest_A": 2.61, "within_3.67_A": {"pairs_per_nm2": 15.3, "mean_A": 2.63}}}, "work_of_separation_J_m2": 4.92, "work_of_parting_one_layer_within_the_wire_J_m2": 3.43, "found_by": "learned potentials' searches over translations and the number of the wire's formula units, with the lowest forms relaxed in r²SCAN. The orientation and termination were chosen, and the interface was kept sharp."}, "in_the_perfect_crystal": [{"defect": "N as an interstitial", "searched": {"PET-MAD": {"starts": 41, "forms": 6, "paths": 241}, "r²SCAN": {"forms": 4, "paths": 4, "further_tops_looked_at": 47}}, "forms": [{"form": "A", "N": {"neighbours_A": {"Si": [1.74, 1.74], "Ti": [1.88]}, "next_atom_beyond_those_A": 2.3, "Voronoi_volume_A3": 9.1, "Bader_charge_e": -2.22}, "over_the_lowest_form_eV": {"r²SCAN": 0.0}}, {"form": "B", "N": {"neighbours_A": {"Si": [1.81, 1.84, 1.91], "Ti": [1.89]}, "next_atom_beyond_those_A": 2.32, "Voronoi_volume_A3": 8.7, "Bader_charge_e": -2.31}, "over_the_lowest_form_eV": {"r²SCAN": 0.62}}, {"form": "C", "N": {"neighbours_A": {"Si": [1.76, 1.84], "Ti": [1.87, 2.02]}, "next_atom_beyond_those_A": 2.55, "Voronoi_volume_A3": 9.0, "Bader_charge_e": -2.11}, "over_the_lowest_form_eV": {"r²SCAN": 0.73}}], "main_hops": [{"hop": 1, "between_forms": ["B", "C"], "atoms_that_move_A": [["N", 0.44]], "N_at_the_top": {"neighbours_A": {"Si": [1.76, 1.84], "Ti": [1.87, 2.02]}, "next_atom_beyond_those_A": 2.55, "Voronoi_volume_A3": 9.0, "Bader_charge_e": -2.11}, "top": "Its higher end, as no barrier was found between the two.", "top_over_its_two_ends_eV": {"r²SCAN": [0.11, 0.0]}, "top_over_the_lowest_form_eV": {"r²SCAN": 0.73}}, {"hop": 2, "between_forms": ["B", "B"], "atoms_that_move_A": [["N", 2.49]], "N_at_the_top": {"neighbours_A": {"Si": [1.69, 1.71]}, "next_atom_beyond_those_A": 2.15, "Voronoi_volume_A3": 9.5, "Bader_charge_e": -2.22}, "top_over_its_two_ends_eV": {"r²SCAN": [0.28, 0.28]}, "top_over_the_lowest_form_eV": {"r²SCAN": 0.91}}, {"hop": 3, "between_forms": ["B", "C"], "atoms_that_move_A": [["N", 1.72]], "N_at_the_top": {"neighbours_A": {"Si": [1.71, 1.96], "Ti": [1.84]}, "next_atom_beyond_those_A": 2.33, "Voronoi_volume_A3": 9.3, "Bader_charge_e": -2.02}, "top_over_its_two_ends_eV": {"r²SCAN": [0.31, 0.2]}, "top_over_the_lowest_form_eV": {"r²SCAN": 0.93}}], "lowest_route_in_any_direction": {"hops_in_a_repeat": 6, "repeat_A": 5.92, "highest_hop": 3, "migration_barrier_eV": {"r²SCAN": 0.93, "PBEsol": 0.81, "RPBE": 0.82}}}], "at_the_interface": [{"defect": "N as an interstitial", "searched": {"PET-MAD": {"starts": 103, "forms": 39, "paths": 752}, "r²SCAN": {"forms": 9, "paths": 14, "further_tops_looked_at": 16}}, "forms": [{"form": "A", "N": {"height_A": -1.1, "neighbours_A": {"Si": [1.78, 1.8], "Ti": [1.95, 2.12], "Ru": [2.17]}, "next_atom_beyond_those_A": 3.02, "Voronoi_volume_A3": 9.2, "Bader_charge_e": -2.11}, "over_the_lowest_form_eV": {"r²SCAN": 0.0}}, {"form": "B", "N": {"height_A": -2.75, "neighbours_A": {"Si": [1.74, 1.74], "Ti": [1.9]}, "next_atom_beyond_those_A": 2.32, "Voronoi_volume_A3": 9.4, "Bader_charge_e": -2.24}, "over_the_lowest_form_eV": {"r²SCAN": 0.27}}, {"form": "C", "N": {"height_A": -2.11, "neighbours_A": {"Si": [1.77, 1.78], "Ti": [1.89, 2.01]}, "next_atom_beyond_those_A": 2.67, "Voronoi_volume_A3": 8.9, "Bader_charge_e": -2.16}, "over_the_lowest_form_eV": {"r²SCAN": 0.41}}, {"form": "D", "N": {"height_A": -2.31, "neighbours_A": {"Si": [1.77, 1.87, 1.93], "Ti": [1.95]}, "next_atom_beyond_those_A": 2.36, "Voronoi_volume_A3": 8.9, "Bader_charge_e": -2.31}, "over_the_lowest_form_eV": {"r²SCAN": 0.42}}, {"form": "E", "N": {"height_A": -2.18, "neighbours_A": {"Si": [1.76, 1.78], "Ti": [1.93, 1.97]}, "next_atom_beyond_those_A": 2.64, "Voronoi_volume_A3": 9.0, "Bader_charge_e": -2.15}, "over_the_lowest_form_eV": {"r²SCAN": 0.45}}, {"form": "F", "N": {"height_A": -2.11, "neighbours_A": {"Si": [1.69, 1.83], "Ti": [1.94]}, "next_atom_beyond_those_A": 2.34, "Voronoi_volume_A3": 9.6, "Bader_charge_e": -2.15}, "over_the_lowest_form_eV": {"r²SCAN": 0.58}}, {"form": "G", "N": {"height_A": -2.05, "neighbours_A": {"Si": [1.66, 1.84], "Ti": [1.93]}, "next_atom_beyond_those_A": 2.44, "Voronoi_volume_A3": 9.9, "Bader_charge_e": -2.13}, "over_the_lowest_form_eV": {"r²SCAN": 0.67}}], "main_hops": [{"hop": 1, "between_forms": ["F", "G"], "atoms_that_move_A": [["N", 0.78]], "N_at_the_top": {"height_A": -2.05, "neighbours_A": {"Si": [1.66, 1.84], "Ti": [1.93]}, "next_atom_beyond_those_A": 2.44, "Voronoi_volume_A3": 9.9, "Bader_charge_e": -2.13}, "top": "Its higher end, as no barrier was found between the two.", "top_over_its_two_ends_eV": {"r²SCAN": [0.09, 0.0]}, "top_over_the_lowest_form_eV": {"r²SCAN": 0.67}}, {"hop": 2, "between_forms": ["F", "E"], "atoms_that_move_A": [["N", 1.96]], "N_at_the_top": {"height_A": -2.06, "neighbours_A": {"Si": [1.73, 1.82, 2.14], "Ti": [2.08]}, "next_atom_beyond_those_A": 2.55, "Voronoi_volume_A3": 9.5, "Bader_charge_e": -2.2}, "top_over_its_two_ends_eV": {"r²SCAN": [0.11, 0.24]}, "top_over_the_lowest_form_eV": {"r²SCAN": 0.68}}, {"hop": 3, "between_forms": ["D", "C"], "atoms_that_move_A": [["N", 2.63]], "N_at_the_top": {"height_A": -1.86, "neighbours_A": {"Si": [1.75, 1.8, 1.93], "Ti": [2.01]}, "next_atom_beyond_those_A": 2.69, "Voronoi_volume_A3": 9.2, "Bader_charge_e": -2.28}, "top_over_its_two_ends_eV": {"r²SCAN": [0.29, 0.3]}, "top_over_the_lowest_form_eV": {"r²SCAN": 0.71}}, {"hop": 4, "between_forms": ["G", "C"], "atoms_that_move_A": [["N", 1.03]], "N_at_the_top": {"height_A": -2.13, "neighbours_A": {"Si": [1.71, 1.89, 2.13], "Ti": [1.97, 2.28]}, "next_atom_beyond_those_A": 2.73, "Voronoi_volume_A3": 9.1, "Bader_charge_e": -2.22}, "top_over_its_two_ends_eV": {"r²SCAN": [0.06, 0.32]}, "top_over_the_lowest_form_eV": {"r²SCAN": 0.73}}, {"hop": 5, "between_forms": ["F", "C"], "atoms_that_move_A": [["N", 1.79]], "N_at_the_top": {"height_A": -2.14, "neighbours_A": {"Si": [1.71, 1.89, 2.13], "Ti": [1.96, 2.27]}, "next_atom_beyond_those_A": 2.73, "Voronoi_volume_A3": 9.1, "Bader_charge_e": -2.22}, "top_over_its_two_ends_eV": {"r²SCAN": [0.15, 0.32]}, "top_over_the_lowest_form_eV": {"r²SCAN": 0.73}}, {"hop": 6, "between_forms": ["C", "B"], "atoms_that_move_A": [["N", 1.57]], "N_at_the_top": {"height_A": -2.38, "neighbours_A": {"Si": [1.8, 2.19, 2.21], "Ti": [1.89, 1.93]}, "next_atom_beyond_those_A": 2.79, "Voronoi_volume_A3": 9.3, "Bader_charge_e": -1.95}, "top_over_its_two_ends_eV": {"r²SCAN": [0.46, 0.6]}, "top_over_the_lowest_form_eV": {"r²SCAN": 0.87}}, {"hop": 7, "between_forms": ["B", "E"], "atoms_that_move_A": [["N", 1.62]], "N_at_the_top": {"height_A": -2.38, "neighbours_A": {"Si": [1.8, 2.2, 2.23], "Ti": [1.9, 1.91]}, "next_atom_beyond_those_A": 2.74, "Voronoi_volume_A3": 9.3, "Bader_charge_e": -1.94}, "top_over_its_two_ends_eV": {"r²SCAN": [0.62, 0.45]}, "top_over_the_lowest_form_eV": {"r²SCAN": 0.89}}], "lowest_route_along_[110]": {"hops_in_a_repeat": 5, "repeat_A": {"[110]": 4.76, "the normal to [110]": 0.0}, "highest_hop": 4, "migration_barrier_eV": {"r²SCAN": 0.73, "PBEsol": 0.65, "RPBE": 0.63}}, "lowest_route_along_the_normal_to_[110]": {"hops_in_a_repeat": 4, "repeat_A": {"[110]": 2.4, "the normal to [110]": 4.13}, "highest_hop": 7, "migration_barrier_eV": {"r²SCAN": 0.89, "PBEsol": 0.73, "RPBE": 0.73}}}], "result": {"in the perfect crystal": {"migration_barrier_eV": {"r²SCAN": 0.93, "PBEsol": 0.81, "RPBE": 0.82}}, "along [110]": {"migration_barrier_eV": {"r²SCAN": 0.73, "PBEsol": 0.65, "RPBE": 0.63}}, "along the normal to [110]": {"migration_barrier_eV": {"r²SCAN": 0.89, "PBEsol": 0.73, "RPBE": 0.73}}, "segregation_energy_eV_negative_if_bound": {"r²SCAN": -0.34, "PBEsol": -0.33, "RPBE": -0.29}, "easiest_top_over_the_lowest_state_in_the_perfect_crystal_eV": {"r²SCAN": 0.39, "PBEsol": 0.32, "RPBE": 0.34}, "easiest_direction_less_the_perfect_crystal_eV": {"r²SCAN": -0.2, "PBEsol": -0.16, "RPBE": -0.19}, "agreement": "The methods agree on the sign. In r²SCAN, PBEsol and RPBE the migration barrier is lower along the interface. They span 0.04 eV, or 20% of the largest.", "with_the_segregation_energy_counted": {"about": "That difference plus the segregation energy is the change in the activation energy of the flux that this defect carries, while it's dilute and in equilibrium with the perfect crystal. A strongly bound one soon fills its sites, and then gains less. Another defect may carry more.", "easiest_direction_less_the_perfect_crystal_eV": {"r²SCAN": -0.54, "PBEsol": -0.5, "RPBE": -0.48}, "agreement": "The methods agree on the sign. In r²SCAN, PBEsol and RPBE that flux has a lower activation energy along the interface. They span 0.06 eV, or 11% of the largest."}, "log10_rates": {"about": "The common logarithm of (kT/h) exp(−E/kT), per second, with that migration barrier as E. The prefactor is assumed, and entropies and correlation are left out, so it may be off by a few powers of ten. It's for a defect that is already there.", "at_100_C": {"easiest direction": {"r²SCAN": 3.0, "PBEsol": 4.1, "RPBE": 4.4, "spread": 1.4}, "perfect crystal": {"r²SCAN": 0.3, "PBEsol": 2.0, "RPBE": 1.8, "spread": 1.7}}, "at_400_C": {"easiest direction": {"r²SCAN": 7.7, "PBEsol": 8.3, "RPBE": 8.4, "spread": 0.7}, "perfect crystal": {"r²SCAN": 6.2, "PBEsol": 7.1, "RPBE": 7.0, "spread": 0.9}}}}, "structures": {"of": "N as an interstitial, at the interface, relaxed in r²SCAN", "cell_A": [[9.5153, 0.0, 0.0], [4.7153, 8.2648, 0.0], [-1.969, -2.0813, 23.2306]], "interface_at_z_A": 11.62, "symbols": "Ti Si Si Ti Si Si Ru Ru Ru Ru Ru Ru Ti Si Si Ti Si Si Ru Ru Ru Ru Ru Ru Ti Si Si Ti Si Si Ti Si Si Ti Si Si Ti Si Si Ti Si Si Ti Si Si Ti Si Si Ti Si Si Ti Si Si Ti Si Si Ti Si Si Ru Ru Ru Ru Ru Ru Ru Ru Ru Ru Ru Ru Ru Ru Ru Ru Ru Ru Ti Si Si Ti Si Si Ti Si Si Ti Si Si Ti Si Si Ti Si Si Ti Si Si Ti Si Si Ti Si Si Ti Si Si Ti Si Si Ti Si Si Ru Ru Ru Ru Ru Ru Ru Ru Ru Ru Ru Ru Ru Ru Ru Ru Ru Ru N", "lowest_form_A": [[4.13, 1.4, 21.06], [4.1, -1.3, 20.88], [6.51, -0.01, 20.89], [1.77, -2.74, 21.06], [-0.66, -1.3, 20.88], [1.76, -0.01, 20.89], [0.09, -2.74, 18.99], [4.83, 0.02, 18.95], [4.85, -2.74, 18.99], [2.44, -1.38, 18.91], [2.47, -4.11, 18.95], [7.2, -1.38, 18.91], [11.24, 5.53, 21.06], [11.22, 2.83, 20.88], [13.63, 4.13, 20.89], [8.88, 1.4, 21.06], [6.46, 2.83, 20.88], [8.87, 4.13, 20.89], [7.21, 1.39, 18.99], [11.94, 4.15, 18.95], [11.97, 1.39, 18.99], [9.56, 2.75, 18.91], [9.59, 0.02, 18.95], [14.32, 2.75, 18.91], [2.98, -0.6, 23.1], [5.32, -1.98, 23.14], [5.41, 0.78, 23.13], [0.63, -4.73, 23.1], [0.56, -1.98, 23.14], [3.05, -3.35, 23.13], [7.32, 1.48, 2.03], [7.38, -1.26, 2.03], [2.55, -4.05, 2.02], [4.96, -2.66, 2.03], [2.62, -1.26, 2.02], [4.91, 0.08, 2.02], [6.13, -0.6, 4.15], [6.09, 2.14, 4.16], [1.42, -3.34, 4.16], [1.37, -0.6, 4.16], [3.73, -1.99, 4.14], [3.78, 0.8, 4.15], [8.49, -0.6, 6.28], [6.14, 0.8, 6.28], [1.32, -2.0, 6.28], [3.74, -0.59, 6.26], [3.78, -3.32, 6.28], [6.09, -2.0, 6.28], [4.92, 1.46, 8.45], [7.26, 0.02, 8.41], [0.18, -1.26, 8.43], [2.52, -2.68, 8.44], [2.51, 0.03, 8.38], [4.92, -1.25, 8.37], [0.21, -2.67, 10.53], [7.49, -1.11, 10.72], [2.46, -4.08, 10.66], [4.75, -2.69, 10.45], [2.5, -1.3, 10.65], [4.86, 0.12, 10.69], [-0.66, -1.38, 12.64], [4.02, 1.39, 12.67], [4.06, -1.37, 12.57], [1.69, 0.02, 12.59], [1.68, -2.74, 12.66], [6.43, 0.03, 12.59], [0.1, -2.75, 14.75], [4.84, 0.01, 14.75], [4.84, -2.75, 14.69], [2.48, -1.37, 14.75], [2.49, -4.12, 14.75], [7.22, -1.37, 14.74], [-0.71, -1.37, 16.81], [4.03, 1.38, 16.84], [4.06, -1.38, 16.81], [1.67, 0.01, 16.82], [1.68, -2.75, 16.84], [6.42, 0.01, 16.81], [10.1, 3.53, 23.1], [12.43, 2.15, 23.14], [12.52, 4.91, 23.13], [7.74, -0.6, 23.1], [7.68, 2.15, 23.14], [10.16, 0.78, 23.13], [14.44, 5.61, 2.03], [14.49, 2.87, 2.03], [9.67, 0.08, 2.02], [12.08, 1.48, 2.03], [9.74, 2.88, 2.03], [12.02, 4.22, 2.02], [13.25, 3.54, 4.16], [13.2, 6.27, 4.16], [8.53, 0.79, 4.16], [8.49, 3.53, 4.16], [10.85, 2.14, 4.15], [10.89, 4.93, 4.15], [15.61, 3.53, 6.28], [13.26, 4.94, 6.3], [8.45, 2.12, 6.28], [10.85, 3.54, 6.27], [10.9, 0.81, 6.28], [13.21, 2.12, 6.28], [12.01, 5.6, 8.47], [14.37, 4.17, 8.43], [7.32, 2.87, 8.4], [9.68, 1.45, 8.45], [9.56, 4.14, 8.36], [12.08, 2.87, 8.4], [7.26, 1.47, 10.47], [14.43, 2.73, 10.69], [9.68, 0.14, 10.68], [12.01, 1.43, 10.45], [9.65, 2.75, 10.69], [12.19, 3.96, 10.73], [6.43, 2.75, 12.62], [11.21, 5.52, 12.67], [11.18, 2.74, 12.62], [8.79, 4.14, 12.54], [8.78, 1.38, 12.66], [13.6, 4.15, 12.62], [7.21, 1.38, 14.74], [11.96, 4.14, 14.74], [11.96, 1.39, 14.74], [9.57, 2.76, 14.75], [9.6, 0.02, 14.77], [14.34, 2.75, 14.76], [6.41, 2.76, 16.82], [11.14, 5.51, 16.84], [11.16, 2.76, 16.82], [8.79, 4.15, 16.81], [8.78, 1.38, 16.84], [13.54, 4.14, 16.81], [11.42, 5.55, 10.51]], "top_of_the_easiest_route_A": [[4.13, 1.4, 21.06], [4.1, -1.3, 20.88], [6.51, -0.01, 20.89], [1.77, -2.74, 21.06], [-0.66, -1.3, 20.88], [1.76, -0.01, 20.89], [0.09, -2.74, 18.99], [4.83, 0.02, 18.95], [4.85, -2.74, 18.99], [2.44, -1.38, 18.91], [2.47, -4.11, 18.95], [7.2, -1.38, 18.91], [11.24, 5.53, 21.06], [11.22, 2.83, 20.88], [13.63, 4.13, 20.89], [8.88, 1.4, 21.06], [6.46, 2.83, 20.88], [8.87, 4.13, 20.89], [7.21, 1.39, 18.99], [11.94, 4.15, 18.95], [11.97, 1.39, 18.99], [9.56, 2.75, 18.91], [9.59, 0.02, 18.95], [14.32, 2.75, 18.91], [2.99, -0.59, 23.09], [5.33, -1.97, 23.13], [5.42, 0.79, 23.13], [0.64, -4.72, 23.09], [0.57, -1.97, 23.13], [3.06, -3.34, 23.12], [7.34, 1.49, 2.02], [7.4, -1.25, 2.02], [2.56, -4.04, 2.01], [4.98, -2.64, 2.01], [2.63, -1.24, 2.01], [4.92, 0.1, 2.0], [6.15, -0.57, 4.13], [6.11, 2.16, 4.15], [1.44, -3.32, 4.15], [1.4, -0.58, 4.15], [3.76, -1.96, 4.12], [3.8, 0.82, 4.14], [8.53, -0.58, 6.29], [6.16, 0.83, 6.28], [1.37, -1.99, 6.28], [3.77, -0.58, 6.26], [3.82, -3.28, 6.23], [6.11, -1.98, 6.24], [4.9, 1.5, 8.46], [7.29, 0.11, 8.39], [0.27, -1.23, 8.42], [2.63, -2.67, 8.44], [2.54, 0.02, 8.4], [5.01, -1.21, 8.39], [0.19, -2.64, 10.51], [7.3, -1.29, 10.7], [2.53, -4.05, 10.66], [4.98, -2.73, 10.4], [2.6, -1.39, 10.67], [4.86, 0.06, 10.67], [-0.69, -1.38, 12.64], [4.03, 1.38, 12.65], [4.08, -1.39, 12.58], [1.68, -0.0, 12.54], [1.68, -2.76, 12.65], [6.43, 0.03, 12.6], [0.1, -2.74, 14.75], [4.83, 0.01, 14.75], [4.82, -2.76, 14.73], [2.47, -1.37, 14.74], [2.49, -4.12, 14.76], [7.23, -1.35, 14.78], [-0.71, -1.37, 16.83], [4.02, 1.38, 16.85], [4.05, -1.38, 16.82], [1.67, 0.0, 16.82], [1.67, -2.75, 16.84], [6.42, 0.01, 16.82], [10.11, 3.54, 23.09], [12.44, 2.16, 23.13], [12.53, 4.92, 23.13], [7.75, -0.59, 23.09], [7.68, 2.16, 23.13], [10.17, 0.79, 23.12], [14.46, 5.62, 2.02], [14.51, 2.89, 2.02], [9.68, 0.1, 2.01], [12.1, 1.49, 2.01], [9.75, 2.89, 2.01], [12.04, 4.23, 2.0], [13.26, 3.56, 4.13], [13.23, 6.3, 4.14], [8.55, 0.81, 4.15], [8.51, 3.55, 4.13], [10.87, 2.15, 4.11], [10.92, 4.97, 4.12], [15.65, 3.56, 6.27], [13.3, 4.94, 6.26], [8.47, 2.14, 6.27], [10.87, 3.54, 6.18], [10.94, 0.83, 6.27], [13.25, 2.15, 6.24], [12.11, 5.7, 8.37], [14.44, 4.22, 8.39], [7.31, 2.88, 8.43], [9.69, 1.46, 8.45], [9.58, 4.08, 8.3], [11.98, 2.89, 8.34], [7.2, 1.46, 10.5], [14.38, 2.8, 10.69], [9.59, 0.07, 10.67], [12.0, 1.42, 10.51], [9.59, 2.61, 10.76], [12.02, 4.26, 11.05], [6.42, 2.76, 12.62], [11.12, 5.58, 12.71], [11.16, 2.71, 12.64], [8.8, 4.15, 12.54], [8.77, 1.35, 12.7], [13.63, 4.14, 12.66], [7.19, 1.39, 14.75], [11.95, 4.14, 14.76], [11.97, 1.37, 14.74], [9.56, 2.76, 14.76], [9.6, 0.0, 14.76], [14.34, 2.74, 14.76], [6.4, 2.76, 16.82], [11.13, 5.52, 16.84], [11.16, 2.75, 16.82], [8.78, 4.14, 16.82], [8.78, 1.38, 16.85], [13.54, 4.14, 16.82], [11.35, 4.26, 9.48]]}, "run_times": ["search for forms and paths on the learned potential PET-MAD (133 atoms): 4,195 s on 16 vCPUs (AMD EPYC).", "r²SCAN relaxations of forms, paths and saddles in the DFT code, 16 runs (133 atoms): 13 to 160 s each on one H100.", "force constants on the learned potential PET-MAD, from which DFT's optimiser starts, 12 runs (133 atoms): 35 to 89 s each on 8 vCPUs (AMD EPYC, Intel Xeon).", "search for forms and paths on the learned potential PET-MAD, 26 runs (97 to 133 atoms): 2 to 1,596 s each on 8 vCPUs (AMD EPYC, Intel Xeon).", "r²SCAN single point, with a search for lower electronic states, in the DFT code, 15 runs (132 to 133 atoms): 41 to 49 s each on one H100.", "PBEsol stresses of the perfect crystal, for its lattice, in the DFT code (6 atoms): 76 s on 16 vCPUs (AMD EPYC).", "PBEsol single point, with a search for lower electronic states, in the DFT code, 6 runs (132 to 133 atoms): 25 to 34 s each on one H100.", "RPBE stresses of the perfect crystal, for its lattice, in the DFT code (6 atoms): 59 s on 16 vCPUs (AMD EPYC).", "RPBE single point, with a search for lower electronic states, in the DFT code, 6 runs (132 to 133 atoms): 21 to 25 s each on one H100.", "r²SCAN relaxations of forms, paths and saddles in the DFT code, 20 runs (97 atoms): 70 to 2,055 s each on 8 vCPUs (AMD EPYC, Intel Xeon).", "r²SCAN single point, with a search for lower electronic states, in the DFT code, 7 runs (96 to 97 atoms): 402 to 1,442 s each on 8 vCPUs (AMD EPYC, Intel Xeon).", "PBEsol single point, with a search for lower electronic states, in the DFT code, 4 runs (96 to 97 atoms): 216 to 330 s each on 8 vCPUs (AMD EPYC, AMD EPYC 9755, Intel Xeon).", "RPBE single point, with a search for lower electronic states, in the DFT code, 4 runs (96 to 97 atoms): 206 to 350 s each on 8 vCPUs (AMD EPYC, Intel Xeon)."]}